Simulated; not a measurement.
{"formula": "Na3ZrF8", "space_group": "Cmcm", "property": "Bader charges", "method": {"name": "r²SCAN, with Bader's analysis of the density", "program": "our DFT code", "known_error": "In our tests on over 100 crystals, our DFT code's and VASP's mean charges of an element differed by 0.01 e in the median, and by about 0.3 e at most, in perchlorates, where our DFT code's match a calculation with all the electrons."}, "notes": ["Sites are numbered by element in the order of the structure's list, and are given only where an element's atoms differ by 0.05 e or more.", "A Bader charge is not an oxidation state: in a salt it's usually smaller, and in an alloy it also counts how the atoms share the space.", "Our own script averages the atoms' charges, and gives any maximum of the density on a bond between two like atoms of a non-metal or metalloid to those atoms.", "The remaining notes are on the crystal's structure and ground state.", "Where the moments lie on non-metals, the gap in r²SCAN can be far narrower than a hybrid functional's.", "r²SCAN can choose the wrong magnetic order, or give one to a crystal that really has none."], "values": {"mean_charges_e": {"Na": 0.92, "Zr": 2.88, "F": -0.7}, "charges_of_unlike_sites_e": {"F1": -0.46, "F2": -0.79, "F3": -0.78, "F4": -0.79}, "mean_basin_volumes_Å3": {"Na": 8.6, "Zr": 9.8, "F": 17.6}}, "structure": {"cell": {"a": 7.337, "b": 14.229, "c": 7.096}, "sites": [["Na", "4c", 0, 0.079, 0.25], ["Na", "8g", 0.2316, 0.3908, 0.25], ["Zr", "4c", 0, 0.6431, 0.25], ["F", "8f", 0, 0.0628, 0.5611], ["F", "8f", 0, 0.3669, 0.0349], ["F", "8g", 0.195, 0.741, 0.25], ["F", "8g", 0.2003, 0.5454, 0.25]], "relaxed_in": "r²SCAN", "starting_structure": "a guess, made by putting other elements into another crystal's structure, and relaxing or resizing it with learned potentials"}, "ground_state": {"method": "r²SCAN", "program": "our DFT code", "energy_above_hull_meV_per_atom": 56, "magnetic_order": "antiferromagnetic"}, "notes_on_the_results": {"notes": ["The basins leave out 5% of the cell, where the density is under 0.001 electrons per bohr³."]}, "run_times": {"this_property": ["Our DFT code, r²SCAN single point with Bader charges (24 atoms, 120 k-points, spin-polarised): 33 s on 16 vCPUs (Intel Xeon)."]}}